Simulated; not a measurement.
{"material": "P4₂/mnm TaO₂(110) on F-43m InP(110)", "family": "metals on semiconductors and insulators", "design": {"substrate": "InP", "film": "TaO2", "fit": 1}, "method": "One abrupt interface between two stoichiometric slabs in vacuum, at 0 K, with the film strained to the substrate. Indices are on the axes of each space group's standard setting. Each crystal was relaxed beforehand in r²SCAN+rVV10 in VASP. The learned potential PET-MAD ranked its faces and endings, and with D3 chose the arrangement, and but for magnetic metals and some other magnets set the film's thinning and inner displacements and each slab's far face, which DFT holds as they are. r²SCAN+rVV10 in our DFT code (PAW, 480 eV, dipole correction) relaxed up to 6 Å on each side of the interface, and the same atoms of each slab alone, for up to three pairs of endings. The values are those of the pair with the highest work of separation less the cost of its two cuts, which is the potential's less what the bare slabs gain in DFT. Band edges are those of the unstrained bulk crystals in HSE06, plus any spin–orbit shift from r²SCAN in VASP, lined up by the atoms' potentials in each slab's middle, and followed to the interface along any field there.", "check_against_measurements": {"summary": "The barriers were compared with published measurements on 249 pairs, whatever face was measured and with a pair's two barriers related by its measured gap, and were 0.45 eV off for electrons and 0.53 for holes (root mean square), with the largest misses on wide gaps. Their differences between two substrates under one metal beat predicting none, though for electrons only narrowly without the gaps of over 5 eV, but those between two metals on one substrate didn't: they were 0.44 eV off against 0.38, though 70% of those measured at 0.2 eV or more had the right sign. The works were compared with those of 62 pairs, mostly from liquid drops on ceramics or glass and then raised by 28% (the median by which the solid metals' calculated surface energies exceed their liquids' measured surface tensions), and were 0.76 J/m² too high on average, most of all on nitrides, SiC and diamond, and their differences were worse than predicting none (1.04 against 0.54 J/m²). The dipole is unchecked. Where two metals' barriers were calculated to differ by 0.65 eV or more, the measured difference was typically a third of that, so a ranking of metals is the calculation's, and may not hold in real contacts. The 25 electron barriers that were calculated at 0.6 eV or less, with 1.5 eV or more for holes, were 0.5 eV too low on average. About a fifth of the library was added after this comparison: most of its magnets, ordered alloys and semimetals, every crystal of over 24 atoms, and those with Pr, Nd or a noble gas. Eleven electron barriers with those metals, seven of them Cr's, were then 0.77 eV off, or 0.43 without Cr on BN, which was 2.2 eV too low. Three more were stopped unfinished.", "properties": {"electron barrier": {"bar": "missed, with an error in a change of substrate of 0.63 eV, against a bar of 0.40 and 1.31 for predicting no change", "least_change_taken_as_resolved": "0.65 eV"}, "hole barrier": {"bar": "missed, with an error in a change of substrate of 0.80 eV, against a bar of 0.40 and 1.71 for predicting no change", "least_change_taken_as_resolved": "0.8 eV"}}, "failed": {"a barrier's change between two metals on one substrate": "an error of 0.44 eV, against a bar of 0.40 and 0.38 for predicting no change", "work of separation": "an error in a change of 1.04 J/m², against a bar of 0.45 and 0.54 for predicting no change"}}, "known_limit": "Against measurements of liquid metals on crystals with a gap, this method's works of separation did worse than predicting no change. They are those of ideal, clean faces, and can be many times the measured ones, above all on diamond, SiC and nitrides. Our DFT code often warns that a k-mesh, which is shifted off Γ, lacks the crystal's symmetry. For 107 bulk crystals with that warning, the HSE06 gaps were within 0.1 eV of VASP's. Its effect on the slabs is untested.", "warnings": ["Nothing tests how far the two crystals would react in time, or whether this interface could be grown. Other faces, endings or oxygen contents can give very different values."], "caution": "Some of these results are doubtful; see the notes after them.", "substrate": {"formula": "InP", "space_group": "F-43m", "lattice_lengths_A": [5.886, 5.886, 5.886], "face": "(110)", "cells_in_the_ending": 1, "outer_planes_before_relaxing": "InP, InP at 2.1 Å", "on_the_relaxed_bare_face": "each element's outermost atom lies at a depth of 0.0 Å for P and 0.7 Å for In", "hse06_gap_eV": 1.38, "r2scan_rvv10_gap_without_spin_orbit_coupling_eV": 1.06, "spin_orbit_coupling_included": true, "bare_ionisation_energy_eV": 5.61, "bare_electron_affinity_eV": 4.23}, "film": {"formula": "TaO2", "space_group": "P4_2/mnm", "lattice_lengths_A": [4.948, 4.948, 2.853], "face": "(110)", "cells_in_the_ending": 1, "outer_planes_before_relaxing": "O, Ta₂O₂ at 1.5 Å", "on_the_relaxed_bare_face": "each element's outermost atom lies at a depth of 0.0 Å for O and 1.1 Å for Ta", "note": "The lattice lengths are the unstrained crystal's, and the bare levels the strained film's.", "bare_work_function_eV": 4.13}, "fit": "5 cells of TaO₂(110) on 4 of InP(110), with [1-11] along [1-1-2], in 98.0 Å² and 208 atoms; the film is strained by +3.1% and −4.8% in the plane and −0.1% along its normal", "values": {"electron_barrier_eV": 0.17, "hole_barrier_eV": 1.21, "work_of_separation_J_per_m2": 0.89, "shortest_distance_across_A": 1.71, "interface_dipole_eV": -0.27}, "standard_errors": {"electron_barrier_eV": 0.2, "hole_barrier_eV": 0.2, "interface_dipole_eV": 0.2}, "definitions": {"electron_barrier_eV": "The substrate's conduction edge less the Fermi level.", "hole_barrier_eV": "The Fermi level less the substrate's valence edge.", "work_of_separation_J_per_m2": "The energy to part the interface into two relaxed slabs, with the film still strained.", "shortest_distance_across_A": "The shortest distance between an atom of the substrate and one of the film.", "interface_dipole_eV": "How far joining raises the film's levels against the substrate's, from where a common vacuum level puts them.", "standard_errors": "Rough allowances for tied endings, a field in a slab, charge in r²SCAN's bands or a semimetal's gap on the k-mesh. They aren't statistical, and leave out the method's own error."}, "search": ["the learned potential PET-MAD, with D3's dispersion, relaxed 32 placings, and has a work of separation of 0.87 J/m² for this one", "InP ends, before relaxing and in one cell of its face, in InP, InP at 2.1 Å", "TaO₂ ends, before relaxing and in one cell of its face, in O, Ta₂O₂ at 1.5 Å"], "other_endings": [], "bonding": "shortest distance across 1.71 Å (O–P, the film's atom first); contacts within 1.17 times their covalent radii and 0.7 Å of both atoms' shortest: O–P 1.0 per nm² at 1.71 Å, O–In 2.0 per nm² at 2.17–2.26 Å, Ta–P 3.1 per nm² at 2.63–2.74 Å, Ta–In 3.1 per nm² at 2.91–3.39 Å", "structure": {"cell_A": [[4.162, 5.886, 0.0], [-12.486, 5.886, 0.0], [0.0, 0.0, 50.4]], "symbols": "In P In P In P In P In P In P In P In P In P In P In P In P In P In P In P In P In P In P In P In P In P In P In P In P In P In P In P In P In P In P In P In P In P In P In P In P In P In P In P In P In P In P In P In P O Ta Ta O O O O Ta Ta O O O O Ta Ta O O O O Ta Ta O O O O Ta Ta O O O O Ta Ta O O O O Ta Ta O O O O Ta Ta O O O O Ta Ta O O O O Ta Ta O O O O Ta Ta O O O O Ta Ta O O O O Ta Ta O O O O Ta Ta O O O O Ta Ta O O O O Ta Ta O O O O Ta Ta O O O O Ta Ta O O O O Ta Ta O O O O Ta Ta O O O", "substrate_atoms": 88, "positions_from_the_learned_potential_A": [[-8.33, 5.47, 8.0], [-6.24, 10.12, 7.34], [-6.24, 8.82, 9.56], [-8.32, 7.35, 9.66], [-8.32, 5.87, 11.76], [-6.24, 10.27, 11.7], [-6.24, 8.83, 13.8], [-8.32, 7.36, 13.8], [-8.32, 5.89, 15.88], [-6.24, 10.3, 15.88], [-6.24, 8.83, 17.96], [-8.32, 7.36, 17.96], [-8.32, 5.89, 20.05], [-6.24, 10.3, 20.05], [-6.24, 8.83, 22.13], [-8.32, 7.36, 22.13], [-8.33, 5.84, 24.17], [-6.29, 10.33, 24.19], [-6.26, 8.7, 26.13], [-8.33, 7.27, 26.28], [-8.34, 6.1, 28.52], [-6.13, 10.31, 28.1], [-4.16, 5.47, 8.0], [-6.24, 4.23, 7.34], [-2.08, 8.82, 9.56], [-4.16, 7.35, 9.66], [-4.16, 5.87, 11.76], [-6.24, 4.38, 11.7], [-2.08, 8.83, 13.8], [-4.16, 7.36, 13.8], [-4.16, 5.89, 15.88], [-6.24, 4.41, 15.88], [-2.08, 8.83, 17.96], [-4.16, 7.36, 17.96], [-4.16, 5.89, 20.05], [-6.24, 4.41, 20.05], [-2.08, 8.83, 22.13], [-4.16, 7.36, 22.13], [-4.13, 5.81, 24.11], [-6.24, 4.39, 24.24], [-2.08, 8.81, 26.34], [-4.15, 7.36, 26.11], [-4.31, 5.77, 28.02], [-6.34, 4.31, 28.49], [-8.33, 11.35, 8.0], [2.08, 4.23, 7.34], [-10.4, 8.82, 9.56], [0.0, 1.47, 9.66], [-8.32, 11.75, 11.76], [2.08, 4.38, 11.7], [-10.41, 8.83, 13.8], [0.0, 1.47, 13.8], [0.0, 0.0, 15.88], [2.08, 4.41, 15.88], [-10.41, 8.83, 17.96], [0.0, 1.47, 17.96], [0.0, 0.0, 20.05], [2.08, 4.41, 20.05], [-10.41, 8.83, 22.13], [0.0, 1.47, 22.13], [4.09, 5.89, 24.18], [2.06, 4.36, 24.28], [-10.45, 8.69, 26.33], [-0.11, 1.47, 26.28], [-8.45, 11.37, 27.94], [1.97, 4.16, 28.51], [-0.0, 5.47, 8.0], [-2.08, 4.23, 7.34], [-2.08, 2.93, 9.56], [0.0, 7.35, 9.66], [0.0, 5.87, 11.76], [-2.08, 4.38, 11.7], [-2.08, 2.94, 13.8], [0.0, 7.36, 13.8], [0.0, 5.89, 15.88], [-2.08, 4.41, 15.88], [-2.08, 2.94, 17.96], [0.0, 7.36, 17.96], [0.0, 5.89, 20.05], [-2.08, 4.41, 20.05], [-2.08, 2.94, 22.13], [0.0, 7.36, 22.13], [0.02, 5.91, 24.21], [-2.03, 4.41, 24.23], [-2.08, 3.11, 26.44], [0.07, 7.44, 26.25], [0.15, 6.14, 28.4], [-2.0, 4.74, 28.43], [-7.62, 5.43, 43.06], [-4.68, 7.19, 41.47], [-8.43, 6.63, 41.82], [-6.64, 7.63, 41.98], [-4.38, 9.12, 41.94], [-7.61, 5.44, 40.32], [-4.73, 7.18, 39.62], [-7.64, 5.43, 38.18], [-5.55, 8.36, 38.1], [-3.83, 9.32, 38.28], [-7.28, 7.42, 38.25], [-4.71, 7.19, 36.67], [-7.63, 5.42, 36.15], [-4.66, 7.29, 34.65], [-8.45, 6.72, 34.73], [-6.63, 7.53, 34.67], [-4.33, 9.24, 34.8], [-7.74, 5.44, 33.35], [-4.41, 7.38, 32.66], [-7.71, 5.7, 31.4], [-5.35, 8.51, 31.14], [-7.81, 3.71, 31.09], [-7.1, 7.57, 31.28], [-4.61, 7.17, 29.81], [-9.28, 7.78, 43.06], [-6.35, 9.55, 41.47], [-10.09, 8.98, 41.82], [-8.31, 9.98, 41.98], [-10.21, 5.59, 41.94], [-9.28, 7.79, 40.32], [-6.4, 9.53, 39.62], [-9.3, 7.78, 38.18], [-7.21, 10.71, 38.1], [-9.66, 5.79, 38.28], [-8.95, 9.78, 38.25], [-6.38, 9.55, 36.67], [-9.29, 7.78, 36.15], [-6.41, 9.61, 34.67], [-10.25, 8.96, 34.63], [-8.46, 9.83, 34.72], [-10.13, 5.69, 34.75], [-9.24, 7.77, 33.22], [-6.12, 9.45, 32.77], [-9.26, 7.75, 31.18], [-7.09, 10.56, 31.33], [-9.75, 5.82, 31.52], [-8.87, 9.73, 31.45], [-6.3, 9.65, 29.67], [1.54, 4.25, 43.06], [-12.18, 6.01, 41.47], [0.73, 5.45, 41.82], [2.51, 6.45, 41.98], [0.61, 2.05, 41.94], [1.54, 4.26, 40.32], [-12.22, 6.0, 39.62], [1.52, 4.25, 38.18], [-0.56, 1.3, 38.1], [1.16, 2.26, 38.28], [1.87, 6.25, 38.25], [-12.2, 6.01, 36.67], [1.53, 4.24, 36.15], [-12.13, 5.88, 34.64], [0.81, 5.37, 34.62], [2.49, 6.4, 34.67], [0.57, 2.02, 34.69], [1.51, 4.21, 33.11], [-12.26, 5.97, 32.7], [1.66, 4.02, 31.07], [-0.72, 1.17, 31.22], [1.12, 2.14, 31.25], [1.73, 6.04, 31.26], [-12.22, 5.91, 30.04], [-0.13, 6.61, 43.06], [-1.35, 2.48, 41.47], [-0.94, 7.8, 41.82], [-3.31, 2.92, 41.98], [-1.05, 4.41, 41.94], [-0.12, 6.61, 40.32], [-1.4, 2.47, 39.62], [-0.14, 6.6, 38.18], [-2.22, 3.65, 38.1], [-0.5, 4.61, 38.28], [-3.95, 2.72, 38.25], [-1.38, 2.48, 36.67], [-0.14, 6.6, 36.15], [-1.46, 2.54, 34.59], [-1.11, 7.82, 34.6], [-3.46, 2.69, 34.67], [-0.98, 4.5, 34.7], [-0.2, 6.51, 33.2], [-1.43, 2.5, 32.58], [-0.47, 6.41, 31.22], [-2.26, 3.77, 30.94], [-0.33, 4.45, 31.14], [-3.96, 2.42, 31.18], [-1.38, 2.3, 29.92], [-5.95, 3.08, 43.06], [-3.02, 4.84, 41.47], [-6.76, 4.27, 41.82], [-4.98, 5.27, 41.98], [-2.72, 6.76, 41.94], [-5.95, 3.08, 40.32], [-3.07, 4.83, 39.62], [-5.97, 3.07, 38.18], [-3.88, 6.01, 38.1], [-2.17, 6.97, 38.28], [-5.62, 5.07, 38.25], [-3.05, 4.84, 36.67], [-5.96, 3.07, 36.15], [-2.99, 4.67, 34.63], [-6.67, 4.18, 34.63], [-5.03, 5.31, 34.67], [-2.72, 6.69, 34.7], [-5.89, 3.14, 33.03], [-3.06, 4.76, 32.67], [-5.62, 3.5, 31.0], [-3.64, 6.19, 31.24], [-2.13, 7.45, 30.89], [-5.76, 5.34, 31.59], [-4.01, 4.51, 30.27]], "relaxed_positions_A": [[-8.33, 5.47, 8.0], [-6.24, 10.12, 7.34], [-6.24, 8.82, 9.56], [-8.32, 7.35, 9.66], [-8.32, 5.87, 11.76], [-6.24, 10.27, 11.7], [-6.24, 8.83, 13.8], [-8.32, 7.36, 13.8], [-8.32, 5.89, 15.88], [-6.24, 10.3, 15.88], [-6.24, 8.83, 17.96], [-8.32, 7.36, 17.96], [-8.32, 5.89, 20.05], [-6.24, 10.3, 20.05], [-6.24, 8.83, 22.13], [-8.32, 7.36, 22.13], [-8.33, 5.85, 24.19], [-6.28, 10.32, 24.19], [-6.26, 8.7, 26.15], [-8.35, 7.3, 26.28], [-8.3, 6.11, 28.52], [-6.12, 10.31, 28.1], [-4.16, 5.47, 8.0], [-6.24, 4.23, 7.34], [-2.08, 8.82, 9.56], [-4.16, 7.35, 9.66], [-4.16, 5.87, 11.76], [-6.24, 4.38, 11.7], [-2.08, 8.83, 13.8], [-4.16, 7.36, 13.8], [-4.16, 5.89, 15.88], [-6.24, 4.41, 15.88], [-2.08, 8.83, 17.96], [-4.16, 7.36, 17.96], [-4.16, 5.89, 20.05], [-6.24, 4.41, 20.05], [-2.08, 8.83, 22.13], [-4.16, 7.36, 22.13], [-4.13, 5.81, 24.13], [-6.25, 4.39, 24.24], [-2.08, 8.81, 26.36], [-4.15, 7.36, 26.12], [-4.29, 5.74, 28.02], [-6.3, 4.29, 28.53], [-8.33, 11.35, 8.0], [2.08, 4.23, 7.34], [-10.4, 8.82, 9.56], [0.0, 1.47, 9.66], [-8.32, 11.75, 11.76], [2.08, 4.38, 11.7], [-10.41, 8.83, 13.8], [0.0, 1.47, 13.8], [0.0, 0.0, 15.88], [2.08, 4.41, 15.88], [-10.41, 8.83, 17.96], [0.0, 1.47, 17.96], [0.0, 0.0, 20.05], [2.08, 4.41, 20.05], [-10.41, 8.83, 22.13], [0.0, 1.47, 22.13], [4.1, 5.89, 24.19], [2.06, 4.36, 24.27], [-10.46, 8.75, 26.37], [-0.08, 1.46, 26.29], [-8.44, 11.39, 27.98], [1.9, 4.28, 28.49], [-0.0, 5.47, 8.0], [-2.08, 4.23, 7.34], [-2.08, 2.93, 9.56], [0.0, 7.35, 9.66], [0.0, 5.87, 11.76], [-2.08, 4.38, 11.7], [-2.08, 2.94, 13.8], [0.0, 7.36, 13.8], [0.0, 5.89, 15.88], [-2.08, 4.41, 15.88], [-2.08, 2.94, 17.96], [0.0, 7.36, 17.96], [0.0, 5.89, 20.05], [-2.08, 4.41, 20.05], [-2.08, 2.94, 22.13], [0.0, 7.36, 22.13], [0.02, 5.91, 24.22], [-2.03, 4.4, 24.23], [-2.05, 3.09, 26.45], [0.06, 7.46, 26.24], [0.12, 6.2, 28.41], [-2.0, 4.7, 28.44], [-7.59, 5.43, 43.12], [-4.66, 7.2, 41.53], [-8.4, 6.63, 41.88], [-6.62, 7.63, 42.04], [-4.36, 9.12, 42.0], [-7.59, 5.44, 40.38], [-4.71, 7.19, 39.68], [-7.61, 5.43, 38.24], [-5.53, 8.36, 38.16], [-3.81, 9.32, 38.34], [-7.26, 7.43, 38.31], [-4.69, 7.2, 36.73], [-7.61, 5.43, 36.21], [-4.68, 7.34, 34.72], [-8.43, 6.65, 34.83], [-6.65, 7.51, 34.72], [-4.28, 9.27, 34.82], [-7.73, 5.46, 33.37], [-4.39, 7.36, 32.73], [-7.67, 5.73, 31.42], [-5.25, 8.5, 31.16], [-7.76, 3.72, 31.12], [-7.06, 7.6, 31.33], [-4.58, 7.12, 29.79], [-9.26, 7.79, 43.12], [-6.33, 9.55, 41.53], [-10.07, 8.98, 41.88], [-8.28, 9.99, 42.04], [-10.18, 5.59, 42.0], [-9.25, 7.79, 40.38], [-6.37, 9.54, 39.68], [-9.28, 7.79, 38.24], [-7.19, 10.72, 38.16], [-9.64, 5.79, 38.34], [-8.92, 9.78, 38.31], [-6.35, 9.55, 36.73], [-9.27, 7.78, 36.21], [-6.37, 9.58, 34.72], [-10.28, 9.0, 34.7], [-8.42, 9.78, 34.77], [-10.14, 5.69, 34.78], [-9.23, 7.78, 33.33], [-6.09, 9.48, 32.78], [-9.23, 7.74, 31.34], [-7.07, 10.5, 31.32], [-9.73, 5.8, 31.45], [-8.84, 9.74, 31.24], [-6.22, 9.63, 29.66], [1.56, 4.26, 43.12], [-12.15, 6.02, 41.53], [0.75, 5.45, 41.88], [2.54, 6.46, 42.04], [0.64, 2.06, 42.0], [1.57, 4.26, 40.38], [-12.2, 6.01, 39.68], [1.54, 4.25, 38.24], [-0.53, 1.3, 38.16], [1.19, 2.26, 38.34], [1.9, 6.25, 38.31], [-12.18, 6.02, 36.73], [1.55, 4.25, 36.21], [-12.13, 5.83, 34.69], [0.83, 5.38, 34.67], [2.51, 6.41, 34.73], [0.62, 1.97, 34.69], [1.58, 4.21, 33.14], [-12.24, 5.86, 32.73], [1.67, 3.93, 31.09], [-0.72, 1.11, 31.28], [1.08, 2.11, 31.36], [1.76, 5.98, 31.27], [-12.15, 5.94, 30.06], [-0.1, 6.61, 43.12], [-1.33, 2.49, 41.53], [-0.91, 7.81, 41.88], [-3.29, 2.93, 42.04], [-1.03, 4.41, 42.0], [-0.1, 6.62, 40.38], [-1.38, 2.48, 39.68], [-0.12, 6.61, 38.24], [-2.2, 3.66, 38.16], [-0.48, 4.62, 38.34], [-3.93, 2.72, 38.31], [-1.36, 2.49, 36.73], [-0.11, 6.6, 36.21], [-1.41, 2.56, 34.63], [-1.06, 7.83, 34.66], [-3.4, 2.69, 34.73], [-0.98, 4.53, 34.75], [-0.18, 6.51, 33.23], [-1.41, 2.48, 32.63], [-0.47, 6.38, 31.26], [-2.23, 3.74, 30.97], [-0.34, 4.43, 31.14], [-3.92, 2.42, 31.28], [-1.41, 2.25, 29.98], [-5.93, 3.08, 43.12], [-3.0, 4.84, 41.53], [-6.74, 4.28, 41.88], [-4.96, 5.28, 42.04], [-2.69, 6.77, 42.0], [-5.92, 3.09, 40.38], [-3.04, 4.83, 39.68], [-5.95, 3.08, 38.24], [-3.86, 6.01, 38.16], [-2.14, 6.97, 38.34], [-5.59, 5.08, 38.31], [-3.02, 4.84, 36.73], [-5.94, 3.07, 36.21], [-2.98, 4.69, 34.66], [-6.61, 4.18, 34.67], [-5.01, 5.35, 34.69], [-2.7, 6.73, 34.76], [-5.87, 3.15, 33.07], [-3.06, 4.76, 32.7], [-5.56, 3.5, 31.06], [-3.65, 6.22, 31.28], [-2.1, 7.46, 30.95], [-5.7, 5.36, 31.62], [-3.96, 4.51, 30.31]], "largest_force_eV_per_A": 0.075}, "notes_on_the_results": {"warnings": ["The Fermi level has reached r²SCAN's own conduction band, whose carriers hold it back, so the barriers are less sure. The edges are read just behind the relaxed atoms.", "Alone, the slab of TaO₂ has rearranged, moving an atom of O by 1.4 Å. Its bare levels are that slab's, and the work is measured against it."]}, "run_times": ["structure search with the learned potential PET-MAD and D3 (208 atoms): 476 s on 16 vCPUs (Intel Xeon).", "r²SCAN+rVV10 potentials and edges of a bulk crystal in our DFT code (2 atoms): 13 s on 16 vCPUs (Intel Xeon).", "HSE06 band edges of a bulk crystal in our DFT code (2 atoms): 19 s on 16 vCPUs (Intel Xeon).", "r²SCAN+rVV10 relaxation of a slab in our DFT code, 4 runs (88 to 208 atoms): 59 to 1,174 s each on 16 vCPUs (AMD EPYC, Intel Xeon).", "r²SCAN+rVV10 single point of a slab in our DFT code (208 atoms): 434 s on 60 vCPUs (Intel Xeon).", "r²SCAN+rVV10 single point of a slab in our DFT code, 2 runs (88 to 120 atoms): 198 to 221 s each on 16 vCPUs (AMD EPYC, Intel Xeon)."]}